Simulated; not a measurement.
{"formula": "La5Rh3Al2", "space_group": "I2_13", "property": "orbital make-up of the electronic states", "method": {"name": "r²SCAN, with Löwdin's projections of the states", "program": "our DFT code", "known_error": "In our tests on 61 crystals, our DFT code and VASP agreed within 0.05 eV on a centre and 1 point on a share nine times in ten, but another choice of orbitals often changes a share by 10 to 60% of itself, and typically moves a centre by 0.1 eV, or by 0.3 for an early metal's d and 0.7 for a metal's p."}, "notes": ["Our DFT code projects the states on free atoms' orbitals, made orthogonal by Löwdin's method, and our own script averages over energy, so counts and shares are approximate.", "A shell's centre is the mean energy of the middle 80% of its filled states, over all its element's atoms, and its marks are the means around their 10% and 90% points. Its count includes its share of the bonds, so a formally empty shell has one too.", "Energies are from the Fermi level, and states are counted down to −12 eV, or −17 for La 5d and Al 3p. A shell may have gaps between its marks, so its centre is a mean and needn't be a level. Weight in a distant band can pull a mark far out, and the centre too.", "Densities of states are of both spins, and are converged to about 5%, except beside narrow peaks and in dips. Those at the Fermi level are averaged over about 0.1 eV, so beside a steep edge they take in its tail.", "The rest of the states lies in shells that aren't named, such as most elements' outer s, or in no orbital, as between the atoms. Most metals' empty p shells aren't projected on, so their neighbours' counts and shares take in part of that weight.", "The d shell of La is wide enough to take in part of the neighbours' states, so its weight in the filled states and at the Fermi level can be too high.", "The f shell of La is empty in the free atom, so its count is mixed in from other states, and its weight in the filled states and at the Fermi level depends much on the projection."], "caution": "The crystal's structure or ground state is in some doubt; see the notes after the results.", "structure": {"cell": {"a": 10.03}, "sites": [["La", "8a", 0.1055, 0.1055, 0.1055], ["La", "12b", 0.4458, 0, 0.25], ["Rh", "12b", 0.8655, 0, 0.25], ["Al", "8a", 0.2947, 0.2947, 0.2947]], "relaxed_in": "r²SCAN", "starting_structure": "a guess, made by putting other elements into another crystal's structure, and relaxing or resizing it with learned potentials"}, "values": {"filled_shells": {"La 5d": {"electrons_per_atom": 2.2, "centre_eV": -2.05, "lower_mark_eV": -4.1, "upper_mark_eV": -0.3}, "La 4f": {"electrons_per_atom": 0.2, "centre_eV": -1.8, "lower_mark_eV": -3.2, "upper_mark_eV": -0.2}, "Rh 4d": {"electrons_per_atom": 8.3, "centre_eV": -2.76, "lower_mark_eV": -3.4, "upper_mark_eV": -1.9}, "Al 3p": {"electrons_per_atom": 2.0, "centre_eV": -2.16, "lower_mark_eV": -3.5, "upper_mark_eV": -0.4}}, "states_at_the_fermi_level_per_eV_per_atom": 0.98, "mean_states_per_eV_per_atom_in_ranges_from_the_fermi_level": {"−1.5 to 0 eV": 0.57, "−0.3 to 0 eV": 0.79, "0 to 0.3 eV": 0.99, "0 to 1.5 eV": 0.95}, "shares_at_the_fermi_level_percent": {"La 5d": 55, "Al 3p": 14, "Rh 4d": 12, "La 4f": 6, "the rest": 13}, "states_at_the_fermi_level_per_eV_per_atom_of_its_element": {"La 5d": 1.08, "La 4f": 0.12, "Rh 4d": 0.38, "Al 3p": 0.68}}, "ground_state": {"method": "r²SCAN", "program": "our DFT code", "energy_above_hull_meV_per_atom": 0, "magnetic_order": "ferromagnetic"}, "notes_on_the_results": {"notes": ["Within 1.5 eV of the Fermi level the density of states, per eV and atom and averaged over about 0.1 eV, is highest (1.59) at the upper end of that range. Within 1.5 eV of the Fermi level it is lowest (0.44) at −1.00 eV.", "The remaining notes are on the crystal's structure and ground state.", "DFT often gives a metal weak moments that the real one lacks, so this one's may not be real."]}, "run_times": {"this_property": ["Our DFT code, r²SCAN single point with density of states (20 atoms, 5×5×5 k-mesh, 10×10×10 k-mesh for the density of states, spin-polarised): 2.7 min on 16 vCPUs (AMD EPYC)."]}}